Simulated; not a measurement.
{"film": "amorphous In–Ga–Zn oxide (In:Ga:Zn = 3:1:2)", "defect": "an oxygen vacancy", "series": "Oxygen vacancies in amorphous In–Ga–Zn oxide (In:Ga:Zn = 3:1:2), from site to site", "method": "Plane-wave PAW DFT in our DFT code, at the one k-point (¼, ¼, ¼) and at the film's own fixed lattice. r²SCAN found the structures, with the middle of a smooth cutoff at 330 eV in the searches and then at 540 eV. HSE06, DD-PBE0 and HISS are single points at those structures, at 510 eV. DD-PBE0 has 1/ε∞ = 0.26 of exact exchange, by the film's calculated ε∞, and HISS is a double range-separated hybrid. An even number of electrons was relaxed without spin, and then tested for a lower magnetic state in r²SCAN, but in the hybrids only at saddles with a narrow gap. \"HSE06, relaxed\" is no single point, but has each structure converged again in HSE06. At each charge DFT relaxed starting structures about the site, and for a full shell that stayed there a learned potential proposed more. The lowest form at the site was taken, which needn't be the lowest in the cell. Where hops were searched, it then settled, step by step, into any lower minimum that it reaches with its electrons kept, either over less than 0.2 eV or, if that minimum is no hop away, by a way no higher than its lowest hop. Values are for the settled form unless they say otherwise. A vacancy lies at that O site of the perfect film which is left over when all O are matched to those by the least movement, so it can move while trapped electrons stay on some of the same metals. An ionised one often settles at another site, and its main level then includes that move. Annealing, which wasn't done, would let an ionised one find lower sites and the glass close up further about it, and so raise its levels. A hop moves an O or H by over 1.5 Å to another site, or changes what an H is bonded to. It keeps any trapped electrons at every minimum and saddle on its way, and in r²SCAN has a barrier back of at least 0.15 eV. Its barrier is r²SCAN's highest saddle over the start, with no zero-point energy or correction for images. Where it has several, those within 0.1 eV of that one were tested too, and some lower ones, as where its prefactor is large. Its rate adds the waiting time over any of them that lengthens the wait by a quarter or more in some method. An untested one may still be the slowest. A rate is along that one way, and counts no time in any minimum but the start. A hop's end may fall further. A single hop may be undone, so these aren't the activation energies of diffusion. Climbing-image nudged elastic bands (NEBs) ran towards the likeliest neighbouring minima. A saddle was sought at each hump, and any that converged was relaxed down both sides, until saddles, or NEBs with no hump, joined the two ends, or a few rounds had run. The lowest hops found are given, with each sort of end in turn. Rates are from harmonic transition-state theory with quantum modes and no thermal expansion, times Skodje and Truhlar's tunnelling factor for a parabolic barrier. A prefactor is one saddle's rate divided by exp(−barrier/kT), so it includes the zero-point energy, which the barrier leaves out. Every method's rate has r²SCAN's prefactor, in which any other mode within 15 cm⁻¹ of zero counts as 15. The modes are the whole cell's, at the lower cutoff. Structures and charges are r²SCAN's. In, Ga and Zn count as bonded to O within 2.65, 2.35 and 2.5 Å, and to H within 2.45, 2.2 and 2.25. A bond to O is broken or made if it passes that by 0.15 Å on both sides. Coordinates are in Å from the O, the vacant site, the H or the middle of two H.", "film's_making": "The film is modelled by 7 cubic, periodic and stoichiometric cells of 168 atoms, with no surface and no hydrogen of their own. A learned potential cooled each from a melt, at 10 K/ps from 1,900 to 700 K, at no pressure. 1 more of this film's cells was dropped for beginning to crystallise. r²SCAN relaxed the cells to zero pressure, though a cube keeps a shear stress of about 1 GPa, and aged them: it put a vacancy (neutral, and +2) or a proton at each O, or a hydride beside each metal atom, relaxed, undid that and relaxed again, and kept any form that was over 0.04 eV lower with no O–O or metal–metal bond. A wider search can still find lower ones. A sputtered or ALD film isn't made so, and its structure may differ.", "known_errors": "At 34 sites r²SCAN's search was repeated with twice the effort and another seed. Of their 50 lowest barriers, 37 stayed within 0.05 eV. The rest moved by a median of 24%, and three several-fold, mostly as the defect began in another form. At the full cutoff and with opposite finite differences, 12 hops' r²SCAN prefactors moved by 0.08 of a decade (root mean square; 20%), but the harmonic approximation itself wasn't tested. Converged again in cells eight times as large, in r²SCAN at the lower cutoff, 61 barriers moved by 0.10 eV (root mean square; 12% of their mean), and most where the defect rearranges the film widely. Nine more had saddles whose filled level lay over r²SCAN's conduction edge or within 0.3 eV of it, and at least four of those ionised. Even with their electrons kept at the defect, the nine fell by 25% on average (17% in HSE06 at those structures), and two by over 75%. At the same structures, 31 r²SCAN barriers differed in VASP by 0.05 eV (root mean square; 6%). Against the RPA at the same structures, 36 barriers of defects with H were on average 12% lower in r²SCAN, and 7 to 8% in HSE06 and DD-PBE0, while HISS's scattered by 12%. For 24 of bare vacancies, the root mean square difference was 5% in HSE06 and DD-PBE0, 10% in r²SCAN and 14% in HISS. ", "lab_check": "We found no measured barrier or rate that is known to be this defect's, so these values are unchecked. Models of films' anneals and transistors' drift that were built on like calculations have missed their tests against measurements.", "cell": {"atoms": "In36 Ga12 Zn24 O96", "side_Å": 12.97, "film's_density_g/cm³": 6.19}, "site": "cell 1, site 99 (In3Zn), an O that was chosen at random, apart from its cell's others", "charges": [{"charge": "+2", "start": {"vacant_O_site_in_the_perfect_film,_which_isn't_the_chosen_one": {"its_metals_(and_how_many_O_each_has)": "Zn at 1.92 Å (5 O), In at 2.07 Å (5 O), In at 2.10 Å (6 O)", "Bader_charge_e": -1.29, "electron's_potential_energy_over_the_mean_at_O_eV": 0.72}}, "search": "21 relaxations at neighbouring places, 36 NEBs and 43 saddles", "hops": [{"hop": "the vacancy moves", "saddles_on_the_way": 2, "film's_change": {"furthest_move": "O by 1.79 Å", "move_over_0.5_Å": "2 O, 1 In and 1 Zn", "bonds_broken": "2 In–O and 2 Zn–O", "bonds_made": "2 In–O"}, "saddle": {"its_unstable_mode_moves_most": "O", "moving_O's_metals": "Zn at 1.87 Å (4 O), Zn at 2.05 Å (4 O), In at 2.10 Å (7 O)", "atoms_within_3.5_Å_of_the_moving_O_xyz": "O 0.00 0.00 0.00; Zn -0.19 0.93 1.61; Zn 0.62 0.89 -1.74; In 1.31 -1.64 -0.14; O 1.07 -0.89 -2.37; O 2.30 -0.52 1.57; O -0.46 2.45 -1.60; O -2.13 1.67 1.33; In -2.18 -2.14 -0.10; O -0.33 -3.04 -0.24", "imaginary_wavenumber_cm⁻¹": 64}, "end": {"metals_about_the_emptied_site": "InZn3"}, "end_over_the_start_eV": {"r²SCAN": 0.27, "HSE06": 0.32, "DD-PBE0": 0.32, "HISS": 0.33, "HSE06, relaxed": 0.31}, "barrier_eV": {"r²SCAN": 0.66, "HSE06": 0.66, "DD-PBE0": 0.67, "HISS": 0.66, "HSE06, relaxed": 0.66}, "barrier's_range_across_methods": {"eV": 0.01, "percent_of_their_mean": 2}, "zero-point_change_eV": 0.02, "rates": {"100 °C": {"prefactor_THz": 4.0, "log10_of_the_rate_per_second": {"r²SCAN": 3.6, "HSE06": 3.7, "DD-PBE0": 3.6, "HISS": 3.7, "HSE06, relaxed": 3.6}, "range_in_decades": 0.1}, "250 °C": {"prefactor_THz": 4.6, "log10_of_the_rate_per_second": {"r²SCAN": 6.3, "HSE06": 6.3, "DD-PBE0": 6.2, "HISS": 6.3, "HSE06, relaxed": 6.3}, "range_in_decades": 0.1}, "400 °C": {"prefactor_THz": 4.9, "log10_of_the_rate_per_second": {"r²SCAN": 7.7, "HSE06": 7.7, "DD-PBE0": 7.7, "HISS": 7.8, "HSE06, relaxed": 7.7}, "range_in_decades": 0.1}}}, {"hop": "the vacancy moves", "saddles_on_the_way": 2, "at_the_highest": "a rearrangement on the way", "film's_change": {"furthest_move": "O by 2.88 Å", "move_over_0.5_Å": "6 O and 1 In", "bonds_broken": "8 In–O, 1 Ga–O and 2 Zn–O", "bonds_made": "4 In–O and 2 Zn–O"}, "saddle": {"its_unstable_mode_moves_most": "O", "moving_O's_metals": "Zn at 1.84 Å (3 O), In at 2.10 Å (5 O), In at 2.49 Å (5 O)", "atoms_within_3.5_Å_of_the_moving_O_xyz": "O 0.00 0.00 0.00; Zn 1.40 -0.43 -1.11; In -0.83 1.85 0.56; In 0.62 -0.27 2.40; O -1.31 0.59 2.33; O 1.23 -2.05 1.40; In -1.81 0.36 -2.12; O -1.02 2.28 -1.55; O -2.98 0.44 -0.26; In -0.42 -3.06 0.66; O 0.83 2.81 1.31; Zn -2.82 -0.55 1.42; O 1.42 0.33 -2.88; O -1.93 -2.23 1.67; O -1.16 -1.39 -2.97", "imaginary_wavenumber_cm⁻¹": 104}, "end": {"metals_about_the_emptied_site": "In4"}, "end_over_the_start_eV": {"r²SCAN": 0.71, "HSE06": 0.68, "DD-PBE0": 0.68, "HISS": 0.61, "HSE06, relaxed": 0.68}, "barrier_eV": {"r²SCAN": 0.97, "HSE06": 0.93, "DD-PBE0": 0.93, "HISS": 0.89, "HSE06, relaxed": 0.93}, "barrier's_range_across_methods": {"eV": 0.08, "percent_of_their_mean": 8}, "zero-point_change_eV": 0.02, "rates": {"100 °C": {"prefactor_THz": 4.3, "log10_of_the_rate_per_second": {"r²SCAN": -0.5, "HSE06": 0.0, "DD-PBE0": 0.0, "HISS": 0.6, "HSE06, relaxed": 0.0}, "range_in_decades": 1.1}, "250 °C": {"prefactor_THz": 5.0, "log10_of_the_rate_per_second": {"r²SCAN": 3.4, "HSE06": 3.7, "DD-PBE0": 3.7, "HISS": 4.1, "HSE06, relaxed": 3.7}, "range_in_decades": 0.7}, "400 °C": {"prefactor_THz": 5.3, "log10_of_the_rate_per_second": {"r²SCAN": 5.5, "HSE06": 5.7, "DD-PBE0": 5.7, "HISS": 6.0, "HSE06, relaxed": 5.7}, "range_in_decades": 0.6}}}, {"hop": "the vacancy moves", "saddles_on_the_way": 5, "at_the_highest": "a rearrangement on the way", "film's_change": {"furthest_move": "O by 3.03 Å", "move_over_0.5_Å": "6 O", "bonds_broken": "6 In–O, 1 Ga–O and 4 Zn–O", "bonds_made": "4 In–O and 3 Zn–O"}, "saddle": {"its_unstable_mode_moves_most": "O", "moving_O's_metals": "Zn at 1.96 Å (4 O), In at 2.07 Å (5 O), In at 2.08 Å (5 O)", "atoms_within_3.5_Å_of_the_moving_O_xyz": "O 0.00 0.00 0.00; Zn -0.91 1.67 -0.46; In -0.71 -1.92 0.29; In 1.95 0.57 -0.43; O 0.78 2.51 -0.99; O -1.49 -1.20 2.23; O 2.43 -1.59 -0.59; O -1.88 0.99 -2.14; O 1.94 -0.82 2.16; In 0.33 0.03 3.08; O -2.62 1.57 0.53; O -2.70 -2.05 -0.39", "imaginary_wavenumber_cm⁻¹": 72}, "end": {"metals_about_the_emptied_site": "In3Ga"}, "end_over_the_start_eV": {"r²SCAN": 0.88, "HSE06": 0.84, "DD-PBE0": 0.84, "HISS": 0.77, "HSE06, relaxed": 0.83}, "barrier_eV": {"r²SCAN": 1.07, "HSE06": 1.0, "DD-PBE0": 0.99, "HISS": 0.89, "HSE06, relaxed": 0.99}, "barrier's_range_across_methods": {"eV": 0.18, "percent_of_their_mean": 18}, "zero-point_change_eV": 0.04, "other_saddles_that_slow_it": [{"over_r²SCAN's_highest_eV": {"r²SCAN": -0.17, "HSE06": -0.13, "DD-PBE0": -0.13, "HISS": -0.01}, "imaginary_wavenumber_cm⁻¹": 77, "zero-point_change_eV": 0.02, "prefactor_THz": {"100 °C": 3.1, "250 °C": 3.4, "400 °C": 3.6}}, {"over_r²SCAN's_highest_eV": {"r²SCAN": -0.23, "HSE06": -0.25, "DD-PBE0": -0.25, "HISS": -0.24}, "imaginary_wavenumber_cm⁻¹": 88, "zero-point_change_eV": 0.05, "prefactor_THz": {"100 °C": 0.28, "250 °C": 0.36, "400 °C": 0.41}}, {"over_r²SCAN's_highest_eV": {"r²SCAN": -0.24, "HSE06": -0.21, "DD-PBE0": -0.21, "HISS": -0.1}, "imaginary_wavenumber_cm⁻¹": 93, "zero-point_change_eV": 0.03, "prefactor_THz": {"100 °C": 0.61, "250 °C": 0.7, "400 °C": 0.73}}], "rates": {"100 °C": {"prefactor_THz": 4.8, "log10_of_the_rate_per_second": {"r²SCAN": -1.7, "HSE06": -0.8, "DD-PBE0": -0.8, "HISS": 0.3, "HSE06, relaxed": -0.7}, "range_in_decades": 2.0}, "250 °C": {"prefactor_THz": 6.4, "log10_of_the_rate_per_second": {"r²SCAN": 2.4, "HSE06": 3.1, "DD-PBE0": 3.1, "HISS": 3.7, "HSE06, relaxed": 3.2}, "range_in_decades": 1.3}, "400 °C": {"prefactor_THz": 7.2, "log10_of_the_rate_per_second": {"r²SCAN": 4.7, "HSE06": 5.2, "DD-PBE0": 5.2, "HISS": 5.5, "HSE06, relaxed": 5.2}, "range_in_decades": 0.9}}, "notes": ["Its rates count the other saddles given too, while the barrier and the prefactor beside them are those of r²SCAN's highest alone. A height over it is from single points at both saddles, as the search left them, with spin tested only at a narrow gap. Relaxed HSE06 takes HSE06's."]}]}], "note_on_the_runs": "A run of rough relaxations has up to four, with the time of all and the steps of the longest.", "run_times": ["rough r²SCAN relaxations of a search, in our DFT code, 7 runs (167 atoms): 260 to 484 s each on 8 vCPUs (AMD EPYC).", "rough r²SCAN bands, with their saddles and descents, in our DFT code, 36 runs (167 atoms): 128 to 1,656 s each on 8 vCPUs (AMD EPYC, Intel Xeon).", "r²SCAN saddle search and single point, in our DFT code, 3 runs (167 atoms): 283 to 338 s each on 8 vCPUs (AMD EPYC).", "single points in HSE06, DD-PBE0, HISS, with the search for lower states, in our DFT code, 6 runs (167 atoms): 44 to 62 s each on one H200.", "HSE06 saddle search and single point, in our DFT code, 3 runs (167 atoms): 30 to 37 s each on one H200.", "r²SCAN relaxation and single point, in our DFT code, 3 runs (167 atoms): 244 to 273 s each on 8 vCPUs (AMD EPYC).", "HSE06 relaxation and single point, in our DFT code, 3 runs (167 atoms): 24 to 34 s each on one H200.", "the whole cell's rough r²SCAN force constants, by finite differences, in our DFT code, 4 runs (167 atoms): 160 to 186 s each on one H200.", "the whole cell's rough r²SCAN force constants, by finite differences, in our DFT code, 3 runs (167 atoms): 173 to 197 s each on one H100.", "single points in r²SCAN, HSE06, DD-PBE0, HISS, with the search for lower states, in our DFT code, 4 runs (167 atoms): 41 to 54 s each on one H100."]}